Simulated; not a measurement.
{"reaction": "Al(CH3CH(CH3)O)(CH3)2 + Si(NH2)(OSiH3)3 → Al(CH3CH(CH3)O)(CH3)(NH2) + Si(CH3)(OSiH3)3", "site": "Si(NH2)(OSiH3)3 stands for an amino group on oxide. The surface is silicon oxynitride.", "what": "Exchange. It breaks Al–C and Si–N, and makes Al–N and Si–C.", "abbreviations": {"CH3CH(CH3)O": "isopropoxide"}, "about": "In area-selective deposition, unwanted growth often starts at a few sites or flaws of the surface that should stay bare. This is one first reaction at such a site, of a precursor, a fragment of one, an inhibitor, a co-reactant or a by-product. The second reactant is a small molecule that stands for one site of a surface, and its other groups only cap the bonds that would go on into the solid. It's free in the gas, so it lacks the solid's stiffness, crowding and neighbouring sites, and a cap that bends round and binds can set a value or a trend. Each molecule is taken as a monomer, though some dimerise, as many of Al's do. The entropies and rates are those of two free molecules, so they don't give a chance of sticking to a surface. The reaction was listed by rule, so the same pair may react faster in another way, and its molecules may never have been made. A complex may be held by a cap, and needn't be the lowest. Formulas show which atoms were joined at the start, and no multiple bonds.", "method": {"program": "PySCF 2.15.1, in Gaussian basis sets with density fitting. Elements beyond Kr have scalar-relativistic core potentials, and lighter ones no relativity.", "search": "The learned potential OrbMol-v2 searched each molecule's shapes, conformers and spins. It sought the path from random guesses with the bonds half made, and by drawing the free molecules together, and followed each saddle down on both sides. Isomers of one complex are taken to interconvert freely.", "structures": "The lowest few forms of each molecule and the lowest path's saddles were relaxed in ωB97X-D3(BJ), in def2-TZVP with def2-SVP on C and H. So were that path's intermediates, and the reactants' complex and the deepest one where the potential binds them by over 34 kJ/mol, in one whole spin. That functional also gave the harmonic vibrations (by finite differences), the dipoles, the Mayer bond orders and the Hirshfeld charges, whose free atoms are spherical, spin-restricted Hartree–Fock ones.", "energies": "Single points on those structures in def2-TZVPD, with no counterpoise correction. ωB97M-V is the main method, and each molecule has the spin that is lowest in it. Open shells are unrestricted, and so is a singlet saddle, pair's complex or molecule with a partly filled d shell, where ωB97X-D3(BJ) finds that lower. Those states were tested for stability only in that functional, from which the others start. The d⁰ molecules of Cr, Ru and Os were tested too, unless a doubt says otherwise, but are taken as open shells only where all four functionals prefer that by 8 kJ/mol or more, since exact exchange favours it. Other singlet molecules are restricted and untested. r²SCAN has no exact exchange, and usually puts barriers too low. Spin–orbit coupling is left out, but for the levels of free O, OH and halogen atoms, which are from separate first-order PBE0 runs in our DFT code.", "CCSD(T)": "On restricted Hartree–Fock orbitals with a frozen core, in def2-TZVPP, plus MP2's change on going to def2-QZVPP. It isn't extrapolated to a complete basis. Transition metals' outer s and p shells, and the d shells of Ga to Br and In to I, are correlated in these valence bases with no counterpoise correction, which overbinds their saddles and complexes (by up to 26 kJ/mol, or 39%, in a few tests in MP2).", "thermal_terms": "Ideal gases at 1 bar, of rigid rotors with unscaled harmonic vibrations, each in one conformer. The entropy of modes under about 100 cm⁻¹ is damped by Grimme's formula. All the methods share these terms.", "rates": "Transition-state theory from the free reactants over each saddle, with Eckart's tunnelling. That is in series with their meeting, as hard spheres 5 Å across, and with the products' parting, by detailed balance with such a meeting (or for a single product, with its falling apart at kT/h). They're forward rates, in the limit of high pressure, with any complex in a steady state. An error of 10 kJ/mol changes one eightfold at 300 °C. The shared entropies' error can be tenfold too, and isn't in the spread."}, "known_errors": ["Against measurements on small molecules, ωB97M-V missed three of our five marks. Its reaction enthalpies are off by 7 kJ/mol on average (8%) in 27 cases with no transition metal, which passed, and by 20 (24%) in 14 with one, which missed. Its 16 rates of abstraction are off threefold on average, which passed. Its 12 other rates are off twentyfold, and their changes between like cases by 106%, which missed. The worst are its only two of transition metals: Ti(NMe2)4 with NH3 is ten million times too slow, for no known reason, and Fe(CO)4 with H2, which changes spin, 20,000 times too fast. Its 20 activation energies are off by 7 kJ/mol (42%), which missed. In that order CCSD(T), which lacks that Ti case, is off by 6%, 16%, elevenfold, eightfold and 21%. Four more cases have no calculated rate. Nearly all the rates are of silanes and germanes, and none is of Mo, W, Ru, Rh or Ir, nor of an exchange between centres, a silylation, an addition to an oxo or a transfer of O.", "In 47 random cases with a rate, most of them small, a separate search from other random starts gave one over ten times higher in 1 (2%), by 300,000 times, and over ten times lower in 2.", "DFT refines only the potential's lowest saddle for a stage, unless that fails. ", "No site's model was checked against a measurement on a surface. So a small difference between two sites may be chance."], "molecules": {"Al(CH3CH(CH3)O)(CH3)2": {"spin": "singlet", "reacting_bonds": ["Al–C 1.95 Å, order 1.08"], "charges_e": ["Al +0.61"], "dipole_D": 0.99, "symmetry_number": 1}, "Si(NH2)(OSiH3)3": {"spin": "singlet", "reacting_bonds": ["Si–N 1.70 Å, order 1.31"], "charges_e": ["Si +0.58"], "dipole_D": 1.16, "symmetry_number": 1}, "Al(CH3CH(CH3)O)(CH3)(NH2)": {"spin": "singlet", "reacting_bonds": ["Al–N 1.78 Å, order 1.18"], "charges_e": ["Al +0.60"], "dipole_D": 1.42, "symmetry_number": 1}, "Si(CH3)(OSiH3)3": {"spin": "singlet", "reacting_bonds": ["Si–C 1.84 Å, order 1.22"], "charges_e": ["Si +0.57"], "dipole_D": 0.15, "symmetry_number": 3}}, "reaction_enthalpy_at_298_K_kJ_mol": {"ωB97M-V": -30.2, "PW6B95-D3(BJ)": -33.3, "PBE0-D3(BJ)": -30.2, "r²SCAN-D4": -30.9, "CCSD(T)": -30.3, "range": "3.1 kJ/mol, 10% of their mean size", "signs": "agree"}, "of_which_zero_point_kJ_mol": 4.3, "reaction_entropy_at_298_K_J_mol_K": -41.1, "ωB97M-V_reaction_free_energy_at_1_bar_kJ_mol": {"100 °C": -15.4, "200 °C": -12.2, "300 °C": -9.0, "400 °C": -6.0}, "paths": [{"whole_spin": "singlet", "tries": 224, "path": "The lowest found. A lower one may exist.", "stages": [{"saddle_between": "the reactants' complex and the products' complex, by descents in DFT", "imaginary_mode_cm-1": "60i", "enthalpy_over_the_free_reactants_at_298_K_kJ_mol": {"ωB97M-V": 18.6, "PW6B95-D3(BJ)": 7.6, "PBE0-D3(BJ)": 12.7, "r²SCAN-D4": 14.8, "range": "11.0 kJ/mol, 82% of their mean size", "signs": "agree"}, "of_which_zero_point_kJ_mol": 14.7, "entropy_at_298_K_J_mol_K": -279.4, "parting": ["Al–C 2.16 Å, order 0.47", "Si–N 1.95 Å, order 0.81"], "forming": ["Al–N 1.89 Å, order 0.77", "Si–C 2.05 Å, order 0.78"], "other_bonds_between_the_two": ["Al–Si 2.65 Å, order 0.20"], "charge_on_the_first_reactants_atoms_e": 0.19, "structure_Å": "Al 0.00 0.00 0.00; C 1.09 0.66 1.75; H 0.18 1.23 1.99; H 1.75 0.81 2.62; H 1.64 1.18 0.93; C -0.04 1.37 -1.37; H -0.63 1.04 -2.24; H -0.51 2.30 -0.99; H 0.97 1.64 -1.73; C -3.70 -0.65 0.37; H -3.88 0.01 1.23; H -3.60 -0.03 -0.54; H -4.57 -1.31 0.24; C -2.43 -1.46 0.59; H -2.56 -2.09 1.50; C -2.11 -2.39 -0.58; H -1.22 -2.99 -0.36; H -2.95 -3.07 -0.79; H -1.93 -1.79 -1.50; O -1.35 -0.59 0.85; N 1.29 -1.38 0.00; H 1.11 -2.30 -0.38; H 2.23 -1.10 -0.26; Si 1.15 -1.38 1.95; O 2.77 -1.60 2.22; Si 3.57 -1.55 3.66; H 5.01 -1.74 3.36; H 3.39 -0.22 4.30; H 3.11 -2.60 4.59; O 0.58 -1.19 3.53; Si -0.61 -0.49 4.40; H -0.31 0.96 4.60; H -1.93 -0.60 3.75; H -0.66 -1.15 5.74; O 0.40 -2.87 1.75; Si -0.23 -3.83 2.92; H 0.77 -4.17 3.96; H -0.67 -5.08 2.24; H -1.42 -3.23 3.57"}], "lowest_complexes_found": [{"what": "the products' complex", "enthalpy_over_the_free_reactants_at_298_K_kJ_mol": {"ωB97M-V": -126.7, "PW6B95-D3(BJ)": -132.7, "PBE0-D3(BJ)": -128.0, "r²SCAN-D4": -126.5, "range": "6.2 kJ/mol, 5% of their mean size", "signs": "agree"}, "entropy_at_298_K_J_mol_K": -253.9, "parting": ["Al–C 4.22 Å, order 0.00", "Si–N 3.66 Å, order 0.00"], "forming": ["Al–N 1.80 Å, order 1.16", "Si–C 1.84 Å, order 1.22"], "other_bonds_between_the_two": ["Al–O 1.88 Å, order 0.58", "O–Si 1.94 Å, order 0.55"], "charge_on_the_first_reactants_atoms_e": 0.23}, {"what": "the reactants' complex", "enthalpy_over_the_free_reactants_at_298_K_kJ_mol": {"ωB97M-V": -113.6, "PW6B95-D3(BJ)": -118.8, "PBE0-D3(BJ)": -111.4, "r²SCAN-D4": -110.3, "range": "8.5 kJ/mol, 7% of their mean size", "signs": "agree"}, "entropy_at_298_K_J_mol_K": -259.5, "parting": ["Al–C 1.97 Å, order 1.16", "Si–N 1.77 Å, order 1.04"], "forming": ["Al–N 2.04 Å, order 0.56", "Si–C 4.03 Å, order 0.00"], "charge_on_the_first_reactants_atoms_e": -0.2}]}], "rates": {"°C": [100, 200, 300, 400], "log10_rate_constant_cm3_per_molecule_and_s": {"ωB97M-V": [-23.5, -22.6, -22.0, -21.5], "PW6B95-D3(BJ)": [-21.9, -21.4, -21.0, -20.6], "PBE0-D3(BJ)": [-22.6, -21.9, -21.4, -21.0], "r²SCAN-D4": [-22.9, -22.2, -21.6, -21.2], "range": [1.6, 1.2, 1.0, 0.9]}, "ωB97M-V_log10_chance_per_collision": [-13.9, -13.1, -12.5, -12.0], "ωB97M-V_limited_at_300_°C_by": "a saddle", "ωB97M-V_tunnelling_factor_at_the_highest_saddle": [1.0, 1.0, 1.0, 1.0]}, "run_times": ["search over shapes, conformers and spins, with the learned potential OrbMol-v2, 4 runs (19 to 20 atoms): 61 to 109 s each on 4 vCPUs (AMD EPYC, Intel Xeon).", "ωB97X-D3(BJ) relaxations and vibrations, and single points in four functionals, in PySCF, 2 runs (19 to 20 atoms): 726 to 755 s each on 8 vCPUs (AMD EPYC).", "ωB97X-D3(BJ) relaxations and vibrations, and single points in four functionals, in PySCF, 2 runs (19 to 20 atoms): 697 to 1,183 s each on 16 vCPUs (AMD EPYC).", "search for a reaction's path, with the learned potential OrbMol-v2, 2 runs (39 atoms): 3,184 to 3,774 s each on 16 vCPUs (AMD EPYC).", "ωB97X-D3(BJ) saddle search and vibrations, and single points in four functionals, in PySCF (39 atoms): 19,387 s on 32 vCPUs (AMD EPYC).", "ωB97X-D3(BJ) relaxation of a complex, its vibrations, and single points in four functionals, in PySCF, 2 runs (39 atoms): 6,862 to 10,107 s each on 32 vCPUs (AMD EPYC, Intel Xeon).", "CCSD(T) in a triple-zeta basis, and MP2 in that and a quadruple-zeta one, in PySCF, 2 runs (19 to 20 atoms): 2,099 to 2,306 s each on 16 vCPUs (Intel Xeon).", "CCSD(T) in a triple-zeta basis, and MP2 in that and a quadruple-zeta one, in PySCF, 2 runs (19 to 20 atoms): 2,219 to 6,911 s each on 32 vCPUs (AMD EPYC)."]}